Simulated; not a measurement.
{"material": "P6/mmm AlB₂(10-11) on F-43m BN(110)", "family": "metals on semiconductors and insulators", "design": {"substrate": "BN F-43m", "film": "AlB2", "fit": 1}, "method": "One abrupt interface between two stoichiometric slabs in vacuum, at 0 K, with the film strained to the substrate. Each crystal was relaxed beforehand in r²SCAN+rVV10 in VASP. The learned potential PET-MAD ranked its faces and endings, and with D3 chose the arrangement, and but for a ferromagnet set the film's thinning and inner displacements and each slab's far face, which DFT holds as they are. r²SCAN+rVV10 in our DFT code (PAW, 480 eV, dipole correction) relaxed up to 6 Å on each side of the interface, and the same atoms of each slab alone, for up to three pairs of endings. The values are those of the pair with the highest work of separation less what its two cuts cost in the potential. Band edges are those of the unstrained bulk crystals in HSE06, plus any spin–orbit shift from r²SCAN in VASP, lined up by the atoms' potentials in each slab's middle, and followed to the interface along any field there.", "check_against_measurements": {"summary": "The barriers were compared with published measurements on 249 pairs, whatever face was measured and with a pair's two barriers related by its measured gap, and were 0.45 eV off for electrons and 0.53 for holes (root mean square), with the largest misses on wide gaps. Their differences between two substrates under one metal beat predicting none, though for electrons only narrowly without the gaps of over 5 eV, but those between two metals on one substrate didn't: they were 0.44 eV off against 0.38, though 70% of those measured at 0.2 eV or more had the right sign. The works were compared with those of 62 pairs, mostly from liquid drops on ceramics or glass and then raised by 28% (the median by which the solid metals' calculated surface energies exceed their liquids' measured surface tensions), and were 0.76 J/m² too high on average, most of all on nitrides, SiC and diamond, and their differences were worse than predicting none (1.04 against 0.54 J/m²). The dipole is unchecked. Where two metals' barriers were calculated to differ by 0.65 eV or more, the measured difference was typically a third of that, so a ranking of metals is the calculation's, and may not hold in real contacts. The 25 electron barriers that were calculated at 0.6 eV or less, with 1.5 eV or more for holes, were 0.5 eV too low on average. About a fifth of the library was added after this comparison: most of its magnets, ordered alloys and semimetals, every crystal of over 24 atoms, and those with Pr, Nd or a noble gas. Eleven electron barriers with those metals, seven of them Cr's, were then 0.77 eV off, or 0.43 without Cr on BN, which was 2.2 eV too low. Three more were stopped unfinished.", "properties": {"electron barrier": {"bar": "missed, with an error in a change of substrate of 0.63 eV, against a bar of 0.40 and 1.31 for predicting no change", "least_change_taken_as_resolved": "0.65 eV"}, "hole barrier": {"bar": "missed, with an error in a change of substrate of 0.80 eV, against a bar of 0.40 and 1.71 for predicting no change", "least_change_taken_as_resolved": "0.8 eV"}}, "failed": {"a barrier's change between two metals on one substrate": "an error of 0.44 eV, against a bar of 0.40 and 0.38 for predicting no change", "work of separation": "an error in a change of 1.04 J/m², against a bar of 0.45 and 0.54 for predicting no change"}}, "known_limit": "Against measurements of liquid metals on crystals with a gap, this method's works of separation did worse than predicting no change. They are those of ideal, clean faces, and can be many times the measured ones, above all on diamond, SiC and nitrides. Our DFT code often warns that a k-mesh, which is shifted off Γ, lacks the crystal's symmetry. For 107 bulk crystals with that warning, the HSE06 gaps were within 0.1 eV of VASP's. Its effect on the slabs is untested.", "warnings": ["Nothing tests whether the two crystals would react, or whether this interface could be grown. Other faces, endings or oxygen contents can give very different values."], "substrate": {"formula": "BN", "space_group": "F-43m", "lattice_lengths_A": [3.611, 3.611, 3.611], "face": "(110)", "cells_in_the_ending": 1, "outer_planes_before_relaxing": "BN, BN at 1.3 Å, BN at 2.6 Å", "hse06_gap_eV": 5.79, "spin_orbit_coupling_included": false, "bare_ionisation_energy_eV": 7.96, "bare_electron_affinity_eV": 2.17}, "film": {"formula": "AlB2", "space_group": "P6/mmm", "lattice_lengths_A": [2.988, 2.988, 3.265], "face": "(10-11)", "cells_in_the_ending": 1, "outer_planes_before_relaxing": "B, Al at 0.3 Å, B at 0.7 Å, B at 2.0 Å", "bare_work_function_eV": 4.46}, "fit": "3 cells of AlB₂(10-11) on 4 of BN(110), with [2-1-1-3] along [1-1-2], in 36.9 Å² and 142 atoms; the film is strained by +0.1% and −1.4% in the plane and +0.4% along its normal", "values": {"electron_barrier_eV": 2.92, "hole_barrier_eV": 2.87, "work_of_separation_J_per_m2": 1.65, "shortest_distance_across_A": 1.55, "interface_dipole_eV": -0.63}, "standard_errors": {}, "definitions": {"electron_barrier_eV": "The substrate's conduction edge less the Fermi level.", "hole_barrier_eV": "The Fermi level less the substrate's valence edge.", "work_of_separation_J_per_m2": "The energy to part the interface into two relaxed slabs, with the film still strained.", "shortest_distance_across_A": "The shortest distance between an atom of the substrate and one of the film.", "interface_dipole_eV": "How far joining raises the film's levels against the substrate's, from where a common vacuum level puts them."}, "search": ["the learned potential PET-MAD, with D3's dispersion, relaxed 32 placings, and has a work of separation of 1.92 J/m² for this one", "BN ends, before relaxing and in one cell of its face, in BN, BN at 1.3 Å, BN at 2.6 Å", "AlB₂ ends, before relaxing and in one cell of its face, in B, Al at 0.3 Å, B at 0.7 Å, B at 2.0 Å"], "other_endings": [], "bonding": "shortest distance across 1.55 Å (B–N, the film's atom first); contacts within 1.17 times their covalent radii and 0.7 Å of both atoms' shortest: B–N 5.4 per nm² at 1.55–1.58 Å, B–B 2.7 per nm² at 1.78 Å, Al–N 5.4 per nm² at 1.94–2.01 Å, Al–B 5.4 per nm² at 2.19–2.32 Å", "structure": {"cell_A": [[2.553, 3.611, 0.0], [-7.659, 3.611, 0.0], [0.0, 0.0, 38.4]], "symbols": "B N B N B N B N B N B N B N B N B N B N B N B N B N B N B N B N B N B N B N B N B N B N B N B N B N B N B N B N B N B N B N B N B N B N B N B N B N B N B N B N B N B N B N B N B Al B B Al B B Al B B Al B B Al B B Al B B Al B B Al B B Al B B Al B B Al B B Al B B Al B B Al B B Al B B Al B B Al B B Al B", "substrate_atoms": 88, "positions_from_the_learned_potential_A": [[-5.11, 7.03, 6.96], [-3.83, 6.38, 6.74], [-3.83, 5.41, 7.96], [-5.11, 4.53, 7.98], [-5.11, 3.61, 9.3], [-3.83, 6.32, 9.29], [-3.83, 5.42, 10.55], [-5.11, 4.51, 10.55], [-7.66, 3.61, 11.83], [-3.83, 6.32, 11.83], [-3.83, 5.42, 13.11], [-5.11, 4.51, 13.11], [-5.11, 3.61, 14.38], [-3.83, 6.32, 14.38], [-3.83, 5.42, 15.66], [-5.11, 4.51, 15.66], [-5.1, 3.6, 16.9], [-3.83, 6.32, 16.93], [-3.82, 5.38, 18.19], [-5.11, 4.55, 18.19], [-5.12, 3.54, 19.29], [-3.86, 6.4, 19.36], [-5.11, 3.42, 6.96], [-3.83, 2.76, 6.74], [-1.28, 5.41, 7.96], [-2.55, 4.53, 7.98], [-2.55, 3.61, 9.3], [-3.83, 2.71, 9.29], [-3.83, 1.81, 10.55], [-2.55, 4.51, 10.55], [-5.11, 3.61, 11.83], [-3.83, 2.71, 11.83], [-3.83, 1.81, 13.11], [-2.55, 4.51, 13.11], [-2.55, 3.61, 14.38], [-3.83, 2.71, 14.38], [-3.83, 1.81, 15.66], [-2.55, 4.51, 15.66], [-2.55, 3.62, 16.93], [-3.82, 2.71, 16.94], [-3.83, 1.81, 18.24], [-2.54, 4.53, 18.23], [-2.53, 3.63, 19.52], [-3.85, 2.79, 19.47], [-0.0, 3.42, 6.96], [1.28, 2.76, 6.74], [-6.38, 5.41, 7.96], [-0.0, 0.92, 7.98], [-5.11, 7.22, 9.3], [1.28, 2.71, 9.29], [-6.38, 5.42, 10.55], [0.0, 0.9, 10.55], [0.0, 3.61, 11.83], [1.28, 2.71, 11.83], [-6.38, 5.42, 13.11], [0.0, 0.9, 13.11], [2.55, 3.61, 14.38], [1.28, 2.71, 14.38], [-6.38, 5.42, 15.66], [0.0, 0.9, 15.66], [-5.11, 7.21, 16.91], [1.27, 2.71, 16.93], [1.27, 1.8, 18.18], [-0.02, 0.92, 18.2], [-5.15, 7.15, 19.33], [1.3, 2.67, 19.46], [-2.55, 3.42, 6.96], [-1.28, 2.76, 6.74], [-1.28, 1.8, 7.96], [-0.0, 4.53, 7.98], [0.0, 3.61, 9.3], [-1.28, 2.71, 9.29], [-1.28, 1.81, 10.55], [0.0, 4.51, 10.55], [-2.55, 3.61, 11.83], [-1.28, 2.71, 11.83], [-1.28, 1.81, 13.11], [0.0, 4.51, 13.11], [0.0, 3.61, 14.38], [-1.28, 2.71, 14.38], [-1.28, 1.81, 15.66], [0.0, 4.51, 15.66], [-0.01, 3.61, 16.92], [-1.28, 2.71, 16.93], [-1.28, 1.8, 18.19], [0.0, 4.52, 18.23], [0.04, 3.53, 19.41], [-1.25, 2.67, 19.47], [-4.45, 6.55, 31.66], [0.99, 3.18, 31.52], [0.31, 0.88, 31.15], [-6.47, 5.12, 29.76], [-4.52, 6.5, 29.43], [0.79, 3.03, 29.12], [1.69, 3.67, 27.78], [-6.6, 5.03, 27.43], [-4.68, 6.39, 27.09], [-6.36, 3.4, 25.74], [1.54, 3.57, 25.4], [0.9, 1.33, 25.06], [-5.85, 5.59, 23.73], [-6.5, 3.34, 23.37], [1.42, 3.47, 22.9], [-0.14, 0.57, 21.44], [-5.98, 5.44, 21.26], [-6.5, 3.11, 20.89], [-1.05, 1.73, 31.66], [-3.27, 1.98, 31.52], [-1.4, 3.29, 31.15], [-0.51, 3.91, 29.76], [-1.11, 1.69, 29.43], [-3.46, 1.83, 29.12], [-2.56, 2.47, 27.78], [-0.64, 3.83, 27.43], [-1.27, 1.58, 27.09], [-0.4, 2.19, 25.74], [-2.72, 2.35, 25.43], [-0.78, 3.7, 25.08], [0.13, 4.33, 23.75], [-0.49, 2.07, 23.32], [-2.9, 2.23, 23.19], [-2.02, 2.81, 21.9], [-0.29, 4.23, 21.56], [-1.18, 1.84, 20.76], [-2.75, 4.14, 31.66], [-4.97, 4.39, 31.52], [-3.1, 5.7, 31.15], [-4.77, 2.71, 29.76], [-2.82, 4.09, 29.43], [-5.16, 4.23, 29.12], [-4.27, 4.87, 27.78], [-4.89, 2.63, 27.43], [-2.97, 3.98, 27.09], [-2.1, 4.6, 25.74], [-4.44, 4.78, 25.43], [-5.07, 2.51, 25.1], [-4.19, 3.14, 23.79], [-2.27, 4.48, 23.42], [-4.57, 4.68, 23.13], [-3.71, 5.25, 21.77], [-4.22, 2.95, 21.39], [-2.45, 4.3, 21.16]], "relaxed_positions_A": [[-5.11, 7.03, 6.96], [-3.83, 6.38, 6.74], [-3.83, 5.41, 7.96], [-5.11, 4.53, 7.98], [-5.11, 3.61, 9.3], [-3.83, 6.32, 9.29], [-3.83, 5.42, 10.55], [-5.11, 4.51, 10.55], [-7.66, 3.61, 11.83], [-3.83, 6.32, 11.83], [-3.83, 5.42, 13.11], [-5.11, 4.51, 13.11], [-5.11, 3.61, 14.38], [-3.83, 6.32, 14.38], [-3.83, 5.42, 15.66], [-5.11, 4.51, 15.66], [-5.1, 3.6, 16.92], [-3.83, 6.31, 16.93], [-3.82, 5.38, 18.21], [-5.11, 4.53, 18.19], [-5.14, 3.56, 19.34], [-3.86, 6.39, 19.37], [-5.11, 3.42, 6.96], [-3.83, 2.76, 6.74], [-1.28, 5.41, 7.96], [-2.55, 4.53, 7.98], [-2.55, 3.61, 9.3], [-3.83, 2.71, 9.29], [-3.83, 1.81, 10.55], [-2.55, 4.51, 10.55], [-5.11, 3.61, 11.83], [-3.83, 2.71, 11.83], [-3.83, 1.81, 13.11], [-2.55, 4.51, 13.11], [-2.55, 3.61, 14.38], [-3.83, 2.71, 14.38], [-3.83, 1.81, 15.66], [-2.55, 4.51, 15.66], [-2.55, 3.61, 16.95], [-3.82, 2.71, 16.94], [-3.83, 1.81, 18.26], [-2.54, 4.52, 18.23], [-2.53, 3.63, 19.54], [-3.85, 2.79, 19.47], [-0.0, 3.42, 6.96], [1.28, 2.76, 6.74], [-6.38, 5.41, 7.96], [-0.0, 0.92, 7.98], [-5.11, 7.22, 9.3], [1.28, 2.71, 9.29], [-6.38, 5.42, 10.55], [0.0, 0.9, 10.55], [0.0, 3.61, 11.83], [1.28, 2.71, 11.83], [-6.38, 5.42, 13.11], [0.0, 0.9, 13.11], [2.55, 3.61, 14.38], [1.28, 2.71, 14.38], [-6.38, 5.42, 15.66], [0.0, 0.9, 15.66], [-5.11, 7.21, 16.92], [1.27, 2.71, 16.93], [1.27, 1.8, 18.2], [-0.02, 0.92, 18.2], [-5.14, 7.13, 19.33], [1.3, 2.67, 19.47], [-2.55, 3.42, 6.96], [-1.28, 2.76, 6.74], [-1.28, 1.8, 7.96], [-0.0, 4.53, 7.98], [0.0, 3.61, 9.3], [-1.28, 2.71, 9.29], [-1.28, 1.81, 10.55], [0.0, 4.51, 10.55], [-2.55, 3.61, 11.83], [-1.28, 2.71, 11.83], [-1.28, 1.81, 13.11], [0.0, 4.51, 13.11], [0.0, 3.61, 14.38], [-1.28, 2.71, 14.38], [-1.28, 1.81, 15.66], [0.0, 4.51, 15.66], [-0.01, 3.61, 16.94], [-1.28, 2.7, 16.94], [-1.29, 1.79, 18.22], [-0.01, 4.51, 18.23], [0.03, 3.55, 19.47], [-1.24, 2.66, 19.48], [-4.46, 6.55, 31.77], [0.98, 3.18, 31.62], [0.29, 0.88, 31.25], [-6.48, 5.11, 29.87], [-4.53, 6.5, 29.54], [0.78, 3.03, 29.22], [1.68, 3.67, 27.88], [-6.61, 5.03, 27.54], [-4.69, 6.39, 27.2], [-6.37, 3.4, 25.84], [1.53, 3.57, 25.47], [0.88, 1.33, 25.15], [-5.86, 5.6, 23.83], [-6.5, 3.33, 23.43], [1.4, 3.45, 22.95], [-0.15, 0.58, 21.46], [-5.96, 5.43, 21.25], [-6.47, 3.12, 20.91], [-1.06, 1.73, 31.77], [-3.28, 1.97, 31.62], [-1.41, 3.29, 31.25], [-0.53, 3.91, 29.87], [-1.12, 1.68, 29.54], [-3.47, 1.82, 29.22], [-2.58, 2.46, 27.88], [-0.65, 3.83, 27.54], [-1.28, 1.57, 27.2], [-0.41, 2.19, 25.84], [-2.72, 2.34, 25.5], [-0.8, 3.68, 25.16], [0.1, 4.31, 23.81], [-0.46, 2.06, 23.24], [-2.92, 2.22, 23.25], [-2.06, 2.81, 21.94], [-0.29, 4.27, 21.51], [-1.15, 1.87, 20.82], [-2.76, 4.14, 31.77], [-4.98, 4.38, 31.62], [-3.11, 5.69, 31.25], [-4.78, 2.71, 29.87], [-2.83, 4.09, 29.54], [-5.18, 4.23, 29.22], [-4.28, 4.87, 27.88], [-4.91, 2.62, 27.54], [-2.98, 3.98, 27.2], [-2.11, 4.6, 25.84], [-4.45, 4.77, 25.5], [-5.07, 2.52, 25.2], [-4.2, 3.14, 23.86], [-2.27, 4.48, 23.44], [-4.58, 4.69, 23.19], [-3.71, 5.28, 21.83], [-4.22, 2.92, 21.37], [-2.46, 4.32, 21.18]], "largest_force_eV_per_A": 0.21}, "run_times": ["structure search with the learned potential PET-MAD and D3 (142 atoms): 625 s on 16 vCPUs (AMD EPYC).", "r²SCAN+rVV10 potentials and edges of a bulk crystal in our DFT code (2 atoms): 5 s on 16 vCPUs (AMD EPYC).", "HSE06 band edges of a bulk crystal in our DFT code (2 atoms): 6 s on 16 vCPUs (AMD EPYC).", "r²SCAN+rVV10 relaxation of a slab in our DFT code, 3 runs (54 to 142 atoms): 35 to 273 s each on 16 vCPUs (AMD EPYC).", "r²SCAN+rVV10 single point of a slab in our DFT code, 3 runs (54 to 142 atoms): 26 to 134 s each on 16 vCPUs (AMD EPYC, Intel Xeon)."]}